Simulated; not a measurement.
{"property": "local vibrational modes of a defect", "host": "monoclinic HfO₂", "formula": "HfO2", "defect": "C on a site of O paired with S on a site of O", "symbol": "C_O–S_O", "charge": "+4", "space_group_of_the_host": "P2_1/c", "series": ["Local modes of C on a site of O paired with another defect, in monoclinic HfO₂", "Local modes of C_O–S_O in monoclinic HfO₂, by charge", "Local modes of C_O–S_O(+4) across hosts"], "method": "Every value is calculated by DFT, and not measured, in the plane-wave PAW program VASP 6.6.1, and is in the meta-GGA r²SCAN unless it's under another method's name. The cell has 96 sites, on the lattice of r²SCAN in our DFT code, with one mean-value k-point, a cutoff of 500 eV and the PAW files C_GW_new, Hf_sv_GW, O_GW_new and S_GW. Its charge has a uniform background, and its forces no correction for that. Each run began with a rough one in PBEsol, from neutral atoms, whose mismatch in charge can set off a BRMIX warning there. The form and spin that it starts from were the lowest at this charge in HSE06, in a search of many sites, shapes and spins in our DFT code, on an earlier build, in which this charge is stable for some Fermi levels. That leaves out states whose carrier spreads into the host's bands. Such a search misses a lower form in about 4% of cases. r²SCAN relaxed that start, and moved the light atom (C#1) by ±0.02 Å along three axes. The other force constants began as the perfect supercell's in r²SCAN, with guessed springs for new bonds. Those that a local mode needs were then calculated, by further moves along it, until at least 95% of it lay along calculated moves. That analysis is by our own code. To compare methods, the screened hybrid HSE06 and the GGAs PBEsol and RPBE were each set to relax the defect in that cell, and to move it there along the highest of those modes, up to three (only the highest of a degenerate set), allowing for a small change in their shape. All keep that one lattice. Each method's own would change its values. There is no dispersion term, spin–orbit coupling, temperature or zero-point expansion of the lattice.", "lab_check": "For modes of heavier atoms, r²SCAN passed a check against 45 measured lines in semiconductors, with none in an oxide. It found no mode for one. Its harmonic values of the rest were 2.0% off on average and 9% at worst, and its changes between defects in one host were 8% off, with the right sign in 269 of the 270 that were over 3%. HSE06 was about 2% off, and PBEsol and RPBE 3 to 4% too low. Over both H and heavier atoms, 45 isotope shifts were 4.6% off. Most of the measured lines were read in abstracts, reviews and tables, and no mode in a gap of the host's bands was among them.", "known_error": "In 95 defects in oxides, nitrides and other crystals with wide gaps, a cell of about twice this size changed local modes by 0.5% on average and 2.6% at most, but for one that relaxed otherwise. A 2×2×2 k-mesh changed those of about 120 defects by 0.2% on average and 3% at most. Harder PAW files at 950 eV changed 115 defects' modes by 0.5% on average and 7% at most. Moving every atom changed three defects' by at most 0.2%. A mode near a band's edge can count as local in one cell and not in another, and one can be missed if it's weakly localised, above all in a gap, or if it lies mostly on a displaced neighbour. Under 1,000 cm⁻¹ HSE06's values, which come from its forces, are now and then rough. ", "definitions": "A local mode here lies outside the perfect crystal's phonon bands (over 1% above their top, or in a gap and 2.5% clear of them), and has at least 30% of its kinetic energy on the light atoms and their neighbours. The defect's other atoms may have modes of their own, which are given apart, and only where they were calculated and lie over 2% above the bands. The point group is that of the atoms within about 3 Å of the defect, to 0.05 Å. Modes that it makes degenerate are given as one, at their mean, since the cell's shape and its k-points can split them, and can lower the point group too. Wavenumbers are harmonic unless they're called anharmonic, and are for each element's commonest isotope. Whether a mode shows in infrared absorption or Raman scattering isn't calculated. A light atom's force constants and own wavenumbers are with every other atom held, along its three principal axes, and aren't lines of a spectrum. Its quartiles are those of the wavenumbers among which its kinetic energy along that axis is shared once all atoms move. Inside the host's bands these are rough, since they rest mostly on the perfect crystal's force constants, and are no sharp lines. A small v is a vacancy.", "structure_in_r²SCAN": {"shape": "One S lies between the sites, with 5 Hf at 2.38 to 2.90 Å and 6 O at 2.68 to 3.03 Å. One C lies between the sites, with 2 O at 1.30 to 1.34 Å and 2 Hf at 2.39 to 2.65 Å. A 3-fold site of O is empty, 1.35 Å from the S and 2.11 Å from the C. A 3-fold site of O is empty, 1.71 Å from the S and 4.86 Å from the C. The two empty sites are 2.83 Å apart. Those two atoms are 3.46 Å apart.", "point_group": "C1", "atoms_Å": {"C#1": "0.000 0.000 0.000", "O#2": "-0.248 0.816 0.977", "O#3": "-0.598 -1.175 0.245", "Hf#4": "1.355 0.192 -1.963", "Hf#5": "-2.315 -0.204 1.281", "S#6": "0.350 2.805 -2.002"}, "largest_force_left_eV/Å": 0.009}, "electrons_in_r²SCAN": {"net_spin_μB": 0, "least_gap_within_one_spin_at_the_k_point_eV": 2.99, "energies_of_other_net_spins_above_it_unrelaxed_eV": {"2 μB": 2.76}}, "top_of_the_host's_phonon_bands_in_r²SCAN": "820 cm⁻¹, from the force constants of a perfect cell of 144 sites. Those lack the long-range field of the longest longitudinal optical waves, which may lie higher, or in a gap. Without that field a gap among the optical bands can also close, and a mode in it then isn't listed.", "local_modes": [{"r²SCAN_wavenumber_cm⁻¹": 1321, "degeneracy": 1, "lies": "61% above the host's phonon bands", "motion": "It mainly stretches O#2–C#1.", "shares_of_its_kinetic_energy": {"C#1": 0.61, "O#2": 0.35, "O#3": 0.03}, "moves_for_a_longest_of_1": {"C#1": "0.38 -0.31 -0.87", "O#2": "-0.14 0.38 0.51", "O#3": "-0.11 -0.13 0.09"}, "changes_of_bonds_with_those_moves": {"C#1–O#2": 1.58, "C#1–O#3": 0.24, "C#1–Hf#4": -0.91, "C#1–Hf#5": 0.73}, "isotopes_in_r²SCAN": [{"change": "¹³C in place of ¹²C at C#1", "wavenumber_cm⁻¹": 1289, "shift_cm⁻¹": -31.4}, {"change": "¹⁸O in place of ¹⁶O at O#2", "wavenumber_cm⁻¹": 1295, "shift_cm⁻¹": -25.6}], "by_method_cm⁻¹": {"r²SCAN": 1321, "HSE06": 1382, "PBEsol": 1302, "RPBE": 1290}, "methods'_range_as_%_of_their_mean": 6.9}, {"r²SCAN_wavenumber_cm⁻¹": 1134, "degeneracy": 1, "lies": "38% above the host's phonon bands", "motion": "It mainly stretches O#3–C#1.", "shares_of_its_kinetic_energy": {"C#1": 0.68, "O#3": 0.27, "O#2": 0.03}, "moves_for_a_longest_of_1": {"C#1": "0.45 0.89 -0.11", "O#2": "-0.03 -0.16 -0.06", "O#3": "-0.27 -0.46 0.12"}, "changes_of_bonds_with_those_moves": {"C#1–O#2": -0.53, "C#1–O#3": 1.54, "C#1–Hf#4": -0.42, "C#1–Hf#5": 0.52}, "isotopes_in_r²SCAN": [{"change": "¹³C in place of ¹²C at C#1", "wavenumber_cm⁻¹": 1104, "shift_cm⁻¹": -30.1}, {"change": "¹⁸O in place of ¹⁶O at O#3", "wavenumber_cm⁻¹": 1117, "shift_cm⁻¹": -16.9}], "by_method_cm⁻¹": {"r²SCAN": 1134, "HSE06": 1208, "PBEsol": 1132, "RPBE": 1105}, "methods'_range_as_%_of_their_mean": 9.0}, {"r²SCAN_wavenumber_cm⁻¹": 852, "degeneracy": 1, "lies": "4% above the host's phonon bands, but so near them that the longest longitudinal optical waves, which the cell lacks, may reach it", "shares_of_its_kinetic_energy": {"O#2": 0.42, "O#3": 0.41, "C#1": 0.11}, "moves_for_a_longest_of_1": {"C#1": "-0.35 -0.01 0.47", "O#2": "0.37 0.92 0.09", "O#3": "-0.01 -0.84 -0.53"}, "changes_of_bonds_with_those_moves": {"C#1–O#2": 0.16, "C#1–O#3": 0.39, "C#1–Hf#4": 0.59, "C#1–Hf#5": -0.54}, "isotopes_in_r²SCAN": [{"change": "¹³C in place of ¹²C at C#1", "wavenumber_cm⁻¹": 848, "shift_cm⁻¹": -3.8}], "by_method_cm⁻¹": {"r²SCAN": 852, "HSE06": 866, "PBEsol": 827, "RPBE": 832}, "methods'_range_as_%_of_their_mean": 4.6}], "light_atoms_in_r²SCAN": [{"atom": "C#1", "neighbours_Å": {"O#2": 1.297, "O#3": 1.341, "Hf#4": 2.393, "Hf#5": 2.654}, "principal_axes": [{"axis": "-0.43 0.23 0.87", "force_constant_eV/Å²": 51.8, "own_wavenumber_cm⁻¹": 1083, "quartiles_cm⁻¹": [500, 1320, 1320]}, {"axis": "0.44 0.90 -0.03", "force_constant_eV/Å²": 41.1, "own_wavenumber_cm⁻¹": 965, "quartiles_cm⁻¹": [440, 1130, 1130]}, {"axis": "0.79 -0.37 0.49", "force_constant_eV/Å²": 13.4, "own_wavenumber_cm⁻¹": 551, "quartiles_cm⁻¹": [490, 580, 620]}]}], "bonds_by_method_Å": {"mean from C#1 to O#2 and O#3": {"r²SCAN": 1.319, "HSE06": 1.308, "PBEsol": 1.322, "RPBE": 1.329}}, "host_crystal": {"primitive_cell_Å": ["5.1136 0.0000 -0.0068", "0.0000 5.1816 0.0000", "-0.8647 0.0000 5.2237"], "supercell_matrices": {"96 sites": [[0, 0, -2], [2, 0, 1], [-1, -2, 0]]}}, "run_times": ["r²SCAN relaxation, force constants and local modes, in VASP, in the small cell (96 atoms): 3,487 s on 16 vCPUs (AMD EPYC).", "HSE06 relaxation and displacements, in VASP, in the small cell (96 atoms): 6,266 s on 32 vCPUs (AMD EPYC).", "PBEsol relaxation and displacements, in VASP, in the small cell (96 atoms): 1,400 s on 16 vCPUs (Intel Xeon).", "RPBE relaxation and displacements, in VASP, in the small cell (96 atoms): 2,315 s on 16 vCPUs (AMD EPYC).", "r²SCAN single point at another spin, in VASP, in the small cell (96 atoms): 212 s on 32 vCPUs (AMD EPYC)."]}